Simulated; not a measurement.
{"series": "B in conducting nitrides, at vacancies", "what_changes": "the host", "about": "These values are gathered from the members' own records, and the series may have further members that aren't given here. A pair of members is compared in the methods that have both. The methods disagree on it if two put it in opposite orders, each by more than any stated margin, and it's otherwise too close to tell if one is within that margin. Signs are counted likewise. A percentage is null where the mean size is within the margin. Agreement between methods doesn't show that they're right.", "quantities": [{"quantity": "the static solution energy from the guest's element, with the removed atom going to its own pure element, in eV", "methods_and_checks": ["The guest's element is taken as α-rhombohedral B. Calculated in VASP, in an ideal crystal, at r²SCAN's structures, which began from learned potentials' searches. The other methods are single points. We found no sound measurement for this sort of guest and host, so these values are unchecked."], "members": [{"member": "TiN (N site)", "r²SCAN": 2.57, "r²SCAN+rVV10": 2.73, "PBEsol": 2.79, "RPBE": 1.95}, {"member": "TiN (Ti site)", "r²SCAN": 4.47, "r²SCAN+rVV10": 4.6, "PBEsol": 4.48, "RPBE": 3.97}, {"member": "Ti₂AlN (Al site)", "r²SCAN+rVV10": 2.29, "PBEsol": 2.23, "RPBE": 2.21}, {"member": "Ti₂AlN (N site)", "r²SCAN": 2.97, "r²SCAN+rVV10": 3.13, "PBEsol": 3.14, "RPBE": 2.28}, {"member": "Ti₂AlN (Ti site)", "note": "That vacancy isn't a plain one: with the guest a host atom takes another element's site.", "r²SCAN": 4.21, "r²SCAN+rVV10": 4.22, "PBEsol": 4.17, "RPBE": 4.05}, {"member": "Ti₂N (N site)", "r²SCAN": 3.13, "r²SCAN+rVV10": 3.3, "PBEsol": 3.41, "RPBE": 2.48}, {"member": "Ti₂N (Ti site)", "r²SCAN": 4.18, "r²SCAN+rVV10": 4.26, "PBEsol": 4.21, "RPBE": 3.86}, {"member": "ordered TiAlN₂ (Al site)", "note": "That vacancy isn't a plain one: when alone a host atom takes another element's site, and with the guest a host atom takes another element's site.", "r²SCAN": 2.67, "r²SCAN+rVV10": 2.74, "PBEsol": 2.52, "RPBE": 2.19}, {"member": "ordered TiAlN₂ (N site)", "r²SCAN": 3.79, "r²SCAN+rVV10": 3.94, "PBEsol": 3.91, "RPBE": 3.02}, {"member": "ordered TiAlN₂ (Ti site)", "note": "That vacancy isn't a plain one: when alone a host atom takes another element's site, and with the guest a host atom takes another element's site.", "r²SCAN": 4.0, "r²SCAN+rVV10": 4.1, "PBEsol": 4.02, "RPBE": 3.55}, {"member": "ordered Ti₂CN (C site)", "note": "That vacancy isn't a plain one: when alone a host atom takes another element's site.", "r²SCAN": 1.03, "r²SCAN+rVV10": 1.03, "PBEsol": 0.9, "RPBE": 0.88}, {"member": "ordered Ti₂CN (N site)", "note": "That vacancy isn't a plain one: with the guest a host atom takes another element's site.", "r²SCAN": 2.92, "r²SCAN+rVV10": 3.06, "PBEsol": 2.99, "RPBE": 2.25}, {"member": "ordered Ti₂CN (Ti site)", "r²SCAN": 5.02, "r²SCAN+rVV10": 5.12, "PBEsol": 5.0, "RPBE": 4.55}, {"member": "V₂N (N site)", "note": "This crystal has empty places, and in the lowest interstitial at least one of its atoms has left its own site, which may take a high barrier. The values assume that such an atom stays near, though it may go off altogether and leave the guest with a vacancy. By the quicker settings, the guest in the undisturbed crystal lies about 0.1 eV higher, and would have a higher solution energy, a stronger binding to vacancies and perhaps a lower barrier, by up to that much. N has 2 kinds of site, and its lowest vacancy found is on the Wyckoff site 2d with or without the guest. Its own record lists a doubt.", "r²SCAN": 2.17, "r²SCAN+rVV10": 2.34, "PBEsol": 2.51, "RPBE": 1.62}, {"member": "V₂N (V site)", "note": "This crystal has empty places, and in the lowest interstitial at least one of its atoms has left its own site, which may take a high barrier. The values assume that such an atom stays near, though it may go off altogether and leave the guest with a vacancy. By the quicker settings, the guest in the undisturbed crystal lies about 0.1 eV higher, and would have a higher solution energy, a stronger binding to vacancies and perhaps a lower barrier, by up to that much. Its own record lists a doubt.", "r²SCAN": 3.07, "r²SCAN+rVV10": 3.15, "PBEsol": 3.17, "RPBE": 2.84}, {"member": "ZrN (N site)", "r²SCAN+rVV10": 2.47, "PBEsol": 2.68, "RPBE": 1.75}, {"member": "ZrN (Zr site)", "r²SCAN": 4.85, "r²SCAN+rVV10": 5.0, "PBEsol": 4.96, "RPBE": 4.38}, {"member": "Nb₂N (N site)", "note": "This crystal has empty places, and in the lowest interstitial at least one of its atoms has left its own site, which may take a high barrier. The values assume that such an atom stays near, though it may go off altogether and leave the guest with a vacancy. By the quicker settings, the guest in the undisturbed crystal lies about 0.1 eV higher, and would have a higher solution energy, a stronger binding to vacancies and perhaps a lower barrier, by up to that much. N has 2 kinds of site, and its lowest vacancy found is on the Wyckoff site 2d with or without the guest. Its own record lists a doubt.", "r²SCAN": 1.67, "r²SCAN+rVV10": 1.83, "PBEsol": 1.97, "RPBE": 1.11}, {"member": "Nb₂N (Nb site)", "note": "This crystal has empty places, and in the lowest interstitial at least one of its atoms has left its own site, which may take a high barrier. The values assume that such an atom stays near, though it may go off altogether and leave the guest with a vacancy. By the quicker settings, the guest in the undisturbed crystal lies about 0.1 eV higher, and would have a higher solution energy, a stronger binding to vacancies and perhaps a lower barrier, by up to that much. The guest is hardly bound, or repelled, at the places tried near that vacancy, and one further off may bind it more. Its own record lists a doubt.", "r²SCAN": 2.96, "r²SCAN+rVV10": 3.12, "PBEsol": 3.28, "RPBE": 2.75}, {"member": "Nb₄N₃ (N site)", "note": "N has 2 kinds of site, and its lowest vacancy found is on the Wyckoff site 4d alone, and on the site 2a with the guest, so the binding energy includes that move. The guest is hardly bound, or repelled, at the places tried near that vacancy, and one further off may bind it more.", "r²SCAN": 1.73, "r²SCAN+rVV10": 1.9, "PBEsol": 1.78, "RPBE": 1.0}, {"member": "Nb₄N₃ (Nb site)", "note": "Nb has 2 kinds of site, and its lowest vacancy found is on the Wyckoff site 4e with or without the guest. The guest is hardly bound, or repelled, at the places tried near that vacancy, and one further off may bind it more.", "r²SCAN": 0.83, "r²SCAN+rVV10": 1.0, "PBEsol": 1.18, "RPBE": 0.55}, {"member": "hexagonal NbN (N site)", "r²SCAN": 3.13, "r²SCAN+rVV10": 3.29, "PBEsol": 3.02, "RPBE": 2.29}, {"member": "hexagonal NbN (Nb site)", "r²SCAN": 4.75, "r²SCAN+rVV10": 4.91, "PBEsol": 4.74, "RPBE": 4.25}, {"member": "orthorhombic MoN (Mo site)", "note": "Its own record lists a doubt.", "r²SCAN": 1.71, "r²SCAN+rVV10": 1.85, "PBEsol": 1.95, "RPBE": 1.48}, {"member": "orthorhombic MoN (N site)", "note": "Its own record lists a doubt.", "r²SCAN": 1.19, "r²SCAN+rVV10": 1.35, "PBEsol": 1.41, "RPBE": 0.57}, {"member": "HfN (Hf site)", "r²SCAN": 4.68, "r²SCAN+rVV10": 4.84, "PBEsol": 4.76, "RPBE": 4.17}, {"member": "HfN (N site)", "r²SCAN": 1.82, "r²SCAN+rVV10": 2.0, "PBEsol": 2.24, "RPBE": 1.25}, {"member": "Ta₂N (N site)", "note": "This crystal has empty places, and in the lowest interstitial at least one of its atoms has left its own site, which may take a high barrier. The values assume that such an atom stays near, though it may go off altogether and leave the guest with a vacancy. By the quicker settings, the guest in the undisturbed crystal lies about 0.2 eV higher, and would have a higher solution energy, a stronger binding to vacancies and perhaps a lower barrier, by up to that much. N has 2 kinds of site, and its lowest vacancy found is on the Wyckoff site 2d with or without the guest. Its own record lists a doubt.", "r²SCAN": 1.25, "r²SCAN+rVV10": 1.42, "PBEsol": 1.56, "RPBE": 0.71}, {"member": "Ta₂N (Ta site)", "note": "This crystal has empty places, and in the lowest interstitial at least one of its atoms has left its own site, which may take a high barrier. The values assume that such an atom stays near, though it may go off altogether and leave the guest with a vacancy. By the quicker settings, the guest in the undisturbed crystal lies about 0.2 eV higher, and would have a higher solution energy, a stronger binding to vacancies and perhaps a lower barrier, by up to that much. The guest is hardly bound, or repelled, at the places tried near that vacancy, and one further off may bind it more. Its own record lists a doubt.", "r²SCAN": 2.57, "r²SCAN+rVV10": 2.73, "PBEsol": 2.88, "RPBE": 2.35}, {"member": "Ta₄N₅ (N site)", "note": "N has 2 kinds of site, and its lowest vacancy found is on the Wyckoff site 8h with or without the guest.", "r²SCAN": 1.95, "r²SCAN+rVV10": 2.13, "PBEsol": 2.55, "RPBE": 1.58}, {"member": "Ta₄N₅ (Ta site)", "r²SCAN": 2.77, "r²SCAN+rVV10": 2.91, "PBEsol": 3.32, "RPBE": 2.69}, {"member": "ordered Ta₄N₃ (N site)", "note": "N has 2 kinds of site, and its lowest vacancy found is on the Wyckoff site 4d with or without the guest.", "r²SCAN": 1.1, "r²SCAN+rVV10": 1.25, "PBEsol": 1.36, "RPBE": 0.55}, {"member": "ordered TiTaN₂ (N site)", "note": "Its own record lists a doubt.", "r²SCAN": 1.16, "r²SCAN+rVV10": 1.34, "PBEsol": 1.82, "RPBE": 0.81}, {"member": "ordered TiTaN₂ (Ta site)", "note": "That vacancy isn't a plain one: when alone a host atom takes another element's site, and with the guest a host atom takes another element's site. Its own record lists a doubt.", "r²SCAN": 1.46, "r²SCAN+rVV10": 1.62, "PBEsol": 2.59, "RPBE": 1.75}, {"member": "ordered TiTaN₂ (Ti site)", "note": "That vacancy isn't a plain one: with the guest a host atom leaves its site. Its own record lists a doubt.", "r²SCAN": 3.17, "r²SCAN+rVV10": 3.3, "PBEsol": 4.3, "RPBE": 3.44}, {"member": "ε-TaN (N site)", "note": "Its own record lists a doubt.", "r²SCAN": 2.38, "r²SCAN+rVV10": 2.54, "PBEsol": 2.45, "RPBE": 1.66}, {"member": "ε-TaN (Ta site)", "note": "Ta has 2 kinds of site, and its lowest vacancy found is on the Wyckoff site 2d alone, and on the site 1a with the guest, so the binding energy includes that move. Its own record lists a doubt.", "r²SCAN+rVV10": 4.32, "PBEsol": 3.93, "RPBE": 3.71}, {"member": "θ-TaN (N site)", "r²SCAN": 3.0, "r²SCAN+rVV10": 3.16, "PBEsol": 3.06, "RPBE": 2.17}, {"member": "θ-TaN (Ta site)", "r²SCAN": 5.12, "r²SCAN+rVV10": 5.27, "PBEsol": 5.05, "RPBE": 4.58}, {"member": "NbO-type WN (N site)", "note": "The guest is hardly bound, or repelled, at the places tried near that vacancy, and one further off may bind it more.", "r²SCAN": 2.82, "r²SCAN+rVV10": 3.02, "PBEsol": 3.01, "RPBE": 2.26}, {"member": "NbO-type WN (W site)", "r²SCAN": 2.9, "r²SCAN+rVV10": 3.07, "PBEsol": 3.35, "RPBE": 2.74}]}, {"quantity": "the static binding energy of an interstitial guest to the vacancy, positive where they attract, in eV", "methods_and_checks": ["Calculated in VASP, in an ideal crystal, at r²SCAN's structures, which began from learned potentials' searches. The other methods are single points. We found no sound measurement for this sort of guest and host, so these values are unchecked."], "members": [{"member": "TiN (N site)", "r²SCAN": 5.83, "r²SCAN+rVV10": 5.93, "PBEsol": 4.75, "RPBE": 4.86}, {"member": "TiN (Ti site)", "r²SCAN": 3.93, "r²SCAN+rVV10": 4.05, "PBEsol": 3.9, "RPBE": 3.53}, {"member": "Ti₂AlN (Al site)", "r²SCAN": 1.81, "r²SCAN+rVV10": 1.89, "PBEsol": 1.96, "RPBE": 1.74}, {"member": "Ti₂AlN (N site)", "r²SCAN": 2.83, "r²SCAN+rVV10": 2.81, "PBEsol": 2.93, "RPBE": 2.84}, {"member": "Ti₂AlN (Ti site)", "note": "That vacancy isn't a plain one: with the guest a host atom takes another element's site.", "r²SCAN": 0.25, "r²SCAN+rVV10": 0.34, "PBEsol": 0.65, "RPBE": 0.2}, {"member": "Ti₂N (N site)", "r²SCAN": 1.94, "r²SCAN+rVV10": 1.92, "PBEsol": 1.85, "RPBE": 1.85}, {"member": "Ti₂N (Ti site)", "r²SCAN": 0.21, "r²SCAN+rVV10": 0.27, "PBEsol": 0.4, "RPBE": 0.18}, {"member": "ordered TiAlN₂ (Al site)", "note": "That vacancy isn't a plain one: when alone a host atom takes another element's site, and with the guest a host atom takes another element's site.", "r²SCAN": 4.1, "r²SCAN+rVV10": 4.21, "PBEsol": 4.16, "RPBE": 3.66}, {"member": "ordered TiAlN₂ (N site)", "r²SCAN": 6.2, "r²SCAN+rVV10": 6.26, "PBEsol": 5.07, "RPBE": 5.18}, {"member": "ordered TiAlN₂ (Ti site)", "note": "That vacancy isn't a plain one: when alone a host atom takes another element's site, and with the guest a host atom takes another element's site.", "r²SCAN": 4.02, "r²SCAN+rVV10": 4.12, "PBEsol": 4.09, "RPBE": 3.6}, {"member": "ordered Ti₂CN (C site)", "note": "That vacancy isn't a plain one: when alone a host atom takes another element's site.", "r²SCAN": 3.97, "r²SCAN+rVV10": 4.08, "PBEsol": 3.25, "RPBE": 3.17}, {"member": "ordered Ti₂CN (N site)", "note": "That vacancy isn't a plain one: with the guest a host atom takes another element's site.", "r²SCAN": 3.8, "r²SCAN+rVV10": 3.91, "PBEsol": 3.11, "RPBE": 3.02}, {"member": "ordered Ti₂CN (Ti site)", "r²SCAN": 4.31, "r²SCAN+rVV10": 4.43, "PBEsol": 4.3, "RPBE": 3.9}, {"member": "V₂N (N site)", "note": "This crystal has empty places, and in the lowest interstitial at least one of its atoms has left its own site, which may take a high barrier. The values assume that such an atom stays near, though it may go off altogether and leave the guest with a vacancy. By the quicker settings, the guest in the undisturbed crystal lies about 0.1 eV higher, and would have a higher solution energy, a stronger binding to vacancies and perhaps a lower barrier, by up to that much. N has 2 kinds of site, and its lowest vacancy found is on the Wyckoff site 2d with or without the guest. Its own record lists a doubt.", "r²SCAN": 2.09, "r²SCAN+rVV10": 2.1, "PBEsol": 1.92, "RPBE": 1.85}, {"member": "V₂N (V site)", "note": "This crystal has empty places, and in the lowest interstitial at least one of its atoms has left its own site, which may take a high barrier. The values assume that such an atom stays near, though it may go off altogether and leave the guest with a vacancy. By the quicker settings, the guest in the undisturbed crystal lies about 0.1 eV higher, and would have a higher solution energy, a stronger binding to vacancies and perhaps a lower barrier, by up to that much. Its own record lists a doubt.", "r²SCAN": 0.28, "r²SCAN+rVV10": 0.34, "PBEsol": 0.47, "RPBE": 0.25}, {"member": "ZrN (N site)", "r²SCAN": 4.75, "r²SCAN+rVV10": 4.82, "PBEsol": 4.63, "RPBE": 4.34}, {"member": "ZrN (Zr site)", "r²SCAN": 1.31, "r²SCAN+rVV10": 1.48, "PBEsol": 2.38, "RPBE": 1.47}, {"member": "Nb₂N (N site)", "note": "This crystal has empty places, and in the lowest interstitial at least one of its atoms has left its own site, which may take a high barrier. The values assume that such an atom stays near, though it may go off altogether and leave the guest with a vacancy. By the quicker settings, the guest in the undisturbed crystal lies about 0.1 eV higher, and would have a higher solution energy, a stronger binding to vacancies and perhaps a lower barrier, by up to that much. N has 2 kinds of site, and its lowest vacancy found is on the Wyckoff site 2d with or without the guest. Its own record lists a doubt.", "r²SCAN": 1.98, "r²SCAN+rVV10": 1.99, "PBEsol": 1.94, "RPBE": 1.9}, {"member": "Nb₂N (Nb site)", "note": "This crystal has empty places, and in the lowest interstitial at least one of its atoms has left its own site, which may take a high barrier. The values assume that such an atom stays near, though it may go off altogether and leave the guest with a vacancy. By the quicker settings, the guest in the undisturbed crystal lies about 0.1 eV higher, and would have a higher solution energy, a stronger binding to vacancies and perhaps a lower barrier, by up to that much. The guest is hardly bound, or repelled, at the places tried near that vacancy, and one further off may bind it more. Its own record lists a doubt.", "r²SCAN": -0.08, "r²SCAN+rVV10": -0.06, "PBEsol": 0.0, "RPBE": -0.03}, {"member": "Nb₄N₃ (N site)", "note": "N has 2 kinds of site, and its lowest vacancy found is on the Wyckoff site 4d alone, and on the site 2a with the guest, so the binding energy includes that move. The guest is hardly bound, or repelled, at the places tried near that vacancy, and one further off may bind it more.", "r²SCAN": 0.01, "r²SCAN+rVV10": -0.01, "RPBE": -0.05}, {"member": "Nb₄N₃ (Nb site)", "note": "Nb has 2 kinds of site, and its lowest vacancy found is on the Wyckoff site 4e with or without the guest. The guest is hardly bound, or repelled, at the places tried near that vacancy, and one further off may bind it more.", "r²SCAN": 0.09, "r²SCAN+rVV10": 0.12, "PBEsol": -0.11, "RPBE": -0.07}, {"member": "hexagonal NbN (N site)", "r²SCAN": 5.3, "r²SCAN+rVV10": 5.36, "PBEsol": 5.2, "RPBE": 5.04}, {"member": "hexagonal NbN (Nb site)", "r²SCAN": 2.72, "r²SCAN+rVV10": 2.78, "PBEsol": 2.49, "RPBE": 2.39}, {"member": "orthorhombic MoN (Mo site)", "note": "Its own record lists a doubt.", "r²SCAN": 2.64, "r²SCAN+rVV10": 2.8, "PBEsol": 2.93, "RPBE": 2.34}, {"member": "orthorhombic MoN (N site)", "note": "Its own record lists a doubt.", "r²SCAN": 4.31, "r²SCAN+rVV10": 4.45, "PBEsol": 4.41, "RPBE": 4.01}, {"member": "HfN (Hf site)", "r²SCAN+rVV10": 0.38, "PBEsol": 1.35, "RPBE": 0.28}, {"member": "HfN (N site)", "r²SCAN": 5.03, "r²SCAN+rVV10": 5.14, "PBEsol": 5.03, "RPBE": 4.6}, {"member": "Ta₂N (N site)", "note": "This crystal has empty places, and in the lowest interstitial at least one of its atoms has left its own site, which may take a high barrier. The values assume that such an atom stays near, though it may go off altogether and leave the guest with a vacancy. By the quicker settings, the guest in the undisturbed crystal lies about 0.2 eV higher, and would have a higher solution energy, a stronger binding to vacancies and perhaps a lower barrier, by up to that much. N has 2 kinds of site, and its lowest vacancy found is on the Wyckoff site 2d with or without the guest. Its own record lists a doubt.", "r²SCAN": 2.19, "r²SCAN+rVV10": 2.2, "PBEsol": 2.09, "RPBE": 2.05}, {"member": "Ta₂N (Ta site)", "note": "This crystal has empty places, and in the lowest interstitial at least one of its atoms has left its own site, which may take a high barrier. The values assume that such an atom stays near, though it may go off altogether and leave the guest with a vacancy. By the quicker settings, the guest in the undisturbed crystal lies about 0.2 eV higher, and would have a higher solution energy, a stronger binding to vacancies and perhaps a lower barrier, by up to that much. The guest is hardly bound, or repelled, at the places tried near that vacancy, and one further off may bind it more. Its own record lists a doubt.", "r²SCAN": 0.0, "r²SCAN+rVV10": 0.03, "PBEsol": 0.05, "RPBE": 0.02}, {"member": "Ta₄N₅ (N site)", "note": "N has 2 kinds of site, and its lowest vacancy found is on the Wyckoff site 8h with or without the guest.", "r²SCAN": 3.75, "r²SCAN+rVV10": 3.74, "PBEsol": 3.17, "RPBE": 3.52}, {"member": "Ta₄N₅ (Ta site)", "r²SCAN": 2.06, "r²SCAN+rVV10": 2.14, "PBEsol": 2.49, "RPBE": 2.13}, {"member": "ordered Ta₄N₃ (N site)", "note": "N has 2 kinds of site, and its lowest vacancy found is on the Wyckoff site 4d with or without the guest.", "r²SCAN": 0.15, "r²SCAN+rVV10": 0.14, "PBEsol": -0.12, "RPBE": 0.0}, {"member": "ordered TiTaN₂ (N site)", "note": "Its own record lists a doubt.", "r²SCAN": 3.94, "r²SCAN+rVV10": 4.06, "PBEsol": 4.84, "RPBE": 4.12}, {"member": "ordered TiTaN₂ (Ta site)", "note": "That vacancy isn't a plain one: when alone a host atom takes another element's site, and with the guest a host atom takes another element's site. Its own record lists a doubt.", "r²SCAN+rVV10": 1.26, "PBEsol": 2.08, "RPBE": 1.24}, {"member": "ordered TiTaN₂ (Ti site)", "note": "That vacancy isn't a plain one: with the guest a host atom leaves its site. Its own record lists a doubt.", "r²SCAN+rVV10": 1.32, "PBEsol": 1.75, "RPBE": 1.0}, {"member": "ε-TaN (N site)", "note": "Its own record lists a doubt.", "r²SCAN": 4.73, "r²SCAN+rVV10": 4.76, "PBEsol": 4.49, "RPBE": 4.3}, {"member": "ε-TaN (Ta site)", "note": "Ta has 2 kinds of site, and its lowest vacancy found is on the Wyckoff site 2d alone, and on the site 1a with the guest, so the binding energy includes that move. Its own record lists a doubt.", "r²SCAN+rVV10": 2.47, "PBEsol": 2.66, "RPBE": 1.85}, {"member": "θ-TaN (N site)", "r²SCAN": 7.68, "r²SCAN+rVV10": 7.76, "PBEsol": 7.05, "RPBE": 7.04}, {"member": "θ-TaN (Ta site)", "r²SCAN": 4.09, "r²SCAN+rVV10": 4.19, "PBEsol": 3.72, "RPBE": 3.48}, {"member": "NbO-type WN (N site)", "note": "The guest is hardly bound, or repelled, at the places tried near that vacancy, and one further off may bind it more.", "r²SCAN": -0.04, "r²SCAN+rVV10": -0.04, "PBEsol": 0.0, "RPBE": -0.01}, {"member": "NbO-type WN (W site)", "r²SCAN": 0.9, "r²SCAN+rVV10": 0.91, "PBEsol": 0.97, "RPBE": 0.78}]}]}